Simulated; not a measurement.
{"material": "Cmcm ScGe₂(010) on P-43m Cu₃TaS₄(100)", "family": "metals on semiconductors and insulators", "design": {"substrate": "Cu3TaS4", "film": "ScGe2", "fit": 1}, "method": "One abrupt interface between two stoichiometric slabs in vacuum, at 0 K, with the film strained to the substrate. Indices are on the axes of each space group's standard setting. Each crystal was relaxed beforehand in r²SCAN+rVV10 in VASP. The learned potential PET-MAD ranked its faces and endings, and with D3 chose the arrangement, and but for magnetic metals and some other magnets set the film's thinning and inner displacements and each slab's far face, which DFT holds as they are. r²SCAN+rVV10 in our DFT code (PAW, 480 eV, dipole correction) relaxed up to 6 Å on each side of the interface, and the same atoms of each slab alone, for up to three pairs of endings. The values are those of the pair with the highest work of separation less the cost of its two cuts, which is the potential's less what the bare slabs gain in DFT. That pair's bare substrate is then looked up in a table, made once beforehand, of the slabs that this library's calculations relaxed for the same cut of that face. The lowest in the same cell and on the same k-mesh is taken, unless one on another mesh, or in a smaller cell that tiles this one, is clearly lower. Any with more paired anions is passed over. The table's slab is run as it stands, in this cell and on this k-mesh, and here it's 0.26 J/m² lower than the search's own. So the work of separation, the substrate's bare levels and the dipole are that slab's. The bare film is the search's own, and may not be its lowest. The field that carries the joined cell's band edges to the interface is still fitted with the search's own slab. Band edges are those of the unstrained bulk crystals in HSE06, plus any spin–orbit shift, lined up by the atoms' potentials in each slab's middle, and followed to the interface along any field there. The spin–orbit shifts of Cu₃TaS₄ are from r²SCAN in VASP.", "check_against_measurements": {"summary": "The barriers were compared with published measurements on 249 pairs, whatever face was measured and with a pair's two barriers related by its measured gap, and were 0.45 eV off for electrons and 0.53 for holes (root mean square), with the largest misses on wide gaps. Their differences between two substrates under one metal beat predicting none, though for electrons only narrowly without the gaps of over 5 eV, but those between two metals on one substrate didn't: they were 0.44 eV off against 0.38, though 70% of those measured at 0.2 eV or more had the right sign. The works were compared with those of 62 pairs, mostly from liquid drops on ceramics or glass and then raised by 28% (the median by which the solid metals' calculated surface energies exceed their liquids' measured surface tensions), and were 0.76 J/m² too high on average, most of all on nitrides, SiC and diamond, and their differences were worse than predicting none (1.04 against 0.54 J/m²). The dipole is unchecked. Where two metals' barriers were calculated to differ by 0.65 eV or more, the measured difference was typically a third of that, so a ranking of metals is the calculation's, and may not hold in real contacts. The 25 electron barriers that were calculated at 0.6 eV or less, with 1.5 eV or more for holes, were 0.5 eV too low on average. About a fifth of the library was added after this comparison: most of its magnets, ordered alloys and semimetals, every crystal of over 24 atoms, and those with Pr, Nd or a noble gas. Eleven electron barriers with those metals, seven of them Cr's, were then 0.77 eV off, or 0.43 without Cr on BN, which was 2.2 eV too low. Three more were stopped unfinished.", "properties": {"electron barrier": {"bar": "missed, with an error in a change of substrate of 0.63 eV, against a bar of 0.40 and 1.31 for predicting no change", "least_change_taken_as_resolved": "0.65 eV"}, "hole barrier": {"bar": "missed, with an error in a change of substrate of 0.80 eV, against a bar of 0.40 and 1.71 for predicting no change", "least_change_taken_as_resolved": "0.8 eV"}}, "failed": {"a barrier's change between two metals on one substrate": "an error of 0.44 eV, against a bar of 0.40 and 0.38 for predicting no change", "work of separation": "an error in a change of 1.04 J/m², against a bar of 0.45 and 0.54 for predicting no change"}}, "known_limit": "Against measurements of liquid metals on crystals with a gap, this method's works of separation did worse than predicting no change. They are those of ideal, clean faces, and can be many times the measured ones, above all on diamond, SiC and nitrides.", "warnings": ["Nothing tests how far the two crystals would react in time, or whether this interface could be grown. Other faces, endings or oxygen contents can give very different values."], "caution": "Some of these results are doubtful; see the notes after them.", "substrate": {"formula": "Cu3TaS4", "space_group": "P-43m", "lattice_lengths_A": [5.448, 5.448, 5.448], "face": "(100)", "cells_in_the_ending": 2, "outer_planes_before_relaxing": "Cu, S₄ at 1.4 Å, Cu₄Ta₂ at 2.7 Å", "on_the_relaxed_bare_face": "each element's outermost atom lies at a depth of 0.0 Å for S, 1.3 Å for Ta and 1.3 Å for Cu", "hse06_gap_eV": 2.85, "r2scan_rvv10_gap_without_spin_orbit_coupling_eV": 2.06, "spin_orbit_coupling_included": true, "bare_ionisation_energy_eV": 6.71, "bare_electron_affinity_eV": 3.87}, "film": {"formula": "ScGe2", "space_group": "Cmcm", "lattice_lengths_A": [3.868, 14.955, 3.777], "face": "(010)", "cells_in_the_ending": 1, "outer_planes_before_relaxing": "Sc, Ge at 0.7 Å, Ge at 2.4 Å", "on_the_relaxed_bare_face": "each element's outermost atom lies at a depth of 0.0 Å for Sc and 0.2 Å for Ge", "note": "The lattice lengths are the unstrained crystal's, and the bare levels the strained film's.", "bare_work_function_eV": 2.91}, "fit": "4 cells of ScGe₂(010) on 2 of Cu₃TaS₄(100), with [001] along [011], in 59.4 Å² and 112 atoms; the film is strained by +2.0% and −0.4% in the plane and −0.5% along its normal", "values": {"electron_barrier_eV": 0.44, "hole_barrier_eV": 2.4, "work_of_separation_J_per_m2": 1.09, "shortest_distance_across_A": 2.31, "interface_dipole_eV": -1.41}, "standard_errors": {}, "definitions": {"electron_barrier_eV": "The substrate's conduction edge less the Fermi level.", "hole_barrier_eV": "The Fermi level less the substrate's valence edge.", "work_of_separation_J_per_m2": "The energy to part the interface into two relaxed slabs, with the film still strained.", "shortest_distance_across_A": "The shortest distance between an atom of the substrate and one of the film.", "interface_dipole_eV": "How far joining raises the film's levels against the substrate's, from where a common vacuum level puts them."}, "search": ["the learned potential PET-MAD, with D3's dispersion, relaxed 32 placings of 2 pairs of endings, and has a work of separation of 1.79 J/m² for this one, against its own bare slabs", "Cu₃TaS₄(100) is made neutral by a partly filled outer plane, and ends, before relaxing and in 2 cells of its face, in Cu, S₄ at 1.4 Å, Cu₄Ta₂ at 2.7 Å", "ScGe₂ ends, before relaxing and in one cell of its face, in Sc, Ge at 0.7 Å, Ge at 2.4 Å"], "other_endings": ["with ScGe₂ ending in Ge₂, Sc at 2.2 Å, Ge at 2.9 Å, the search's own cells rank 0.35 J/m² behind in the same DFT, and that pair was taken no further"], "bonding": "shortest distance across 2.31 Å (Ge–Cu, the film's atom first); contacts within 1.17 times their covalent radii and 0.7 Å of both atoms' shortest: Ge–Cu 1.7 per nm² at 2.31 Å, Sc–S 6.7 per nm² at 2.65–2.70 Å, Sc–Cu 3.4 per nm² at 2.89–2.90 Å", "structure": {"cell_A": [[5.448, 5.448, 0.0], [-5.448, 5.448, 0.0], [0.0, 0.0, 50.4]], "symbols": "Cu S S S S Cu Cu Ta Cu Cu Ta S S S S Cu Cu S S S S Cu Cu Ta Cu Cu Ta S S S S Cu Cu S S S S Cu Cu Ta Cu Cu Ta S S S S Cu Cu S S S S Cu Cu Ta Cu Cu Ta S S S S Cu Ge Ge Sc Ge Ge Sc Ge Ge Sc Ge Ge Sc Ge Ge Sc Ge Ge Sc Ge Ge Sc Ge Ge Sc Ge Ge Sc Ge Ge Sc Ge Ge Sc Ge Ge Sc Ge Ge Sc Ge Ge Sc Ge Ge Sc Ge Ge Sc", "substrate_atoms": 64, "positions_from_the_learned_potential_A": [[2.72, 2.73, 7.62], [-1.38, 9.51, 8.78], [1.38, 1.38, 8.79], [-1.34, 4.11, 8.78], [1.34, 6.79, 8.78], [0.0, 8.09, 10.12], [2.64, 5.45, 10.12], [-2.72, 8.17, 10.16], [0.0, 2.8, 10.12], [-2.65, 5.45, 10.11], [-2.72, 2.72, 9.96], [1.39, 4.05, 11.47], [-1.4, 6.84, 11.48], [1.41, 9.48, 11.36], [4.03, 6.86, 11.36], [2.72, 2.72, 12.85], [2.72, 8.17, 12.77], [4.06, 4.06, 14.19], [1.39, 1.39, 14.19], [-1.39, 4.06, 14.19], [1.39, 6.84, 14.19], [-0.0, 8.17, 15.53], [2.72, 5.45, 15.53], [-2.72, 8.17, 15.53], [0.0, 2.72, 15.53], [-2.72, 5.45, 15.53], [-2.72, 2.72, 15.53], [1.39, 4.06, 16.86], [-1.39, 6.84, 16.86], [-4.06, 4.06, 16.86], [-1.39, 1.39, 16.86], [-2.72, 8.17, 18.25], [-2.72, 2.72, 18.25], [4.06, 4.06, 19.64], [1.39, 1.39, 19.64], [-1.39, 4.06, 19.64], [1.39, 6.84, 19.64], [-0.0, 8.17, 20.97], [2.72, 5.45, 20.97], [-2.72, 8.17, 20.97], [0.0, 2.72, 20.97], [-2.72, 5.45, 20.97], [-2.72, 2.72, 20.97], [1.39, 4.06, 22.31], [-1.39, 6.84, 22.31], [-4.06, 4.06, 22.31], [-1.39, 1.39, 22.31], [-2.71, 8.19, 23.73], [2.7, 8.15, 23.66], [-1.39, 9.5, 25.14], [1.44, 1.44, 25.14], [-1.4, 4.05, 24.99], [1.38, 6.83, 25.03], [0.03, 8.16, 26.34], [2.71, 5.48, 26.33], [-2.7, 8.19, 26.52], [0.01, 2.84, 26.33], [-2.62, 5.46, 26.33], [-2.72, 2.73, 26.33], [1.34, 4.18, 27.7], [-1.27, 6.78, 27.7], [-4.01, 4.12, 27.7], [-1.33, 1.44, 27.7], [-1.91, 3.52, 28.73], [5.34, 5.35, 42.78], [2.61, 5.34, 42.77], [3.98, 3.98, 40.52], [1.25, 9.43, 39.96], [2.62, 5.34, 38.25], [5.34, 5.34, 37.56], [3.98, 6.7, 35.38], [3.97, 3.98, 35.34], [-0.13, 8.08, 33.18], [5.34, 5.35, 32.46], [3.97, 3.98, 30.7], [3.96, 6.69, 30.3], [2.62, 8.07, 42.78], [-0.12, 8.06, 42.77], [1.25, 6.71, 40.52], [3.98, 6.71, 39.96], [-0.11, 8.07, 38.25], [2.62, 8.07, 37.56], [1.25, 9.43, 35.38], [1.25, 6.7, 35.34], [2.63, 5.32, 33.19], [2.59, 8.04, 32.58], [1.25, 6.7, 30.78], [1.25, 9.41, 30.3], [2.62, 2.62, 42.78], [-0.12, 2.62, 42.77], [1.25, 1.26, 40.52], [-1.47, 6.71, 39.96], [-0.11, 2.62, 38.25], [2.62, 2.62, 37.56], [1.25, 3.98, 35.38], [1.25, 1.26, 35.34], [-2.84, 5.35, 33.19], [2.61, 2.62, 32.44], [1.25, 1.25, 30.7], [1.24, 3.99, 30.25], [-0.1, 5.35, 42.78], [-2.84, 5.34, 42.77], [-1.47, 3.98, 40.52], [1.25, 3.98, 39.96], [-2.83, 5.34, 38.25], [-0.11, 5.34, 37.56], [-1.47, 6.7, 35.38], [-1.47, 3.98, 35.34], [-0.1, 2.61, 33.19], [-0.08, 5.38, 32.59], [-1.46, 3.99, 30.95], [-1.46, 6.7, 30.25]], "relaxed_positions_A": [[2.72, 2.73, 7.62], [-1.38, 9.51, 8.78], [1.38, 1.38, 8.79], [-1.34, 4.11, 8.78], [1.34, 6.79, 8.78], [0.0, 8.09, 10.12], [2.64, 5.45, 10.12], [-2.72, 8.17, 10.16], [0.0, 2.8, 10.12], [-2.65, 5.45, 10.11], [-2.72, 2.72, 9.96], [1.39, 4.05, 11.47], [-1.4, 6.84, 11.48], [1.41, 9.48, 11.36], [4.03, 6.86, 11.36], [2.72, 2.72, 12.85], [2.72, 8.17, 12.77], [4.06, 4.06, 14.19], [1.39, 1.39, 14.19], [-1.39, 4.06, 14.19], [1.39, 6.84, 14.19], [0.0, 8.17, 15.53], [2.72, 5.45, 15.53], [-2.72, 8.17, 15.53], [0.0, 2.72, 15.53], [-2.72, 5.45, 15.53], [-2.72, 2.72, 15.53], [1.39, 4.06, 16.86], [-1.39, 6.84, 16.86], [-4.06, 4.06, 16.86], [-1.39, 1.39, 16.86], [-2.72, 8.17, 18.25], [-2.72, 2.72, 18.25], [4.06, 4.06, 19.64], [1.39, 1.39, 19.64], [-1.39, 4.06, 19.64], [1.39, 6.84, 19.64], [0.0, 8.17, 20.97], [2.72, 5.45, 20.97], [-2.72, 8.17, 20.97], [0.0, 2.72, 20.97], [-2.72, 5.45, 20.97], [-2.72, 2.72, 20.97], [1.39, 4.06, 22.31], [-1.39, 6.84, 22.31], [-4.06, 4.06, 22.31], [-1.39, 1.39, 22.31], [-2.7, 8.19, 23.74], [2.69, 8.14, 23.66], [-1.39, 9.51, 25.15], [1.45, 1.45, 25.14], [-1.41, 4.04, 24.97], [1.36, 6.81, 25.01], [0.03, 8.15, 26.35], [2.71, 5.48, 26.35], [-2.7, 8.19, 26.56], [0.01, 2.84, 26.35], [-2.61, 5.46, 26.35], [-2.73, 2.71, 26.33], [1.32, 4.2, 27.69], [-1.25, 6.77, 27.69], [-3.98, 4.13, 27.71], [-1.32, 1.47, 27.71], [-1.88, 3.56, 28.71], [5.34, 5.34, 42.8], [2.6, 5.33, 42.79], [3.97, 3.98, 40.54], [1.25, 9.42, 39.98], [2.61, 5.34, 38.26], [5.33, 5.34, 37.58], [3.97, 6.7, 35.4], [3.97, 3.97, 35.36], [-0.13, 8.08, 33.16], [5.33, 5.34, 32.56], [3.97, 3.97, 30.74], [3.96, 6.69, 30.39], [2.61, 8.06, 42.8], [-0.12, 8.06, 42.79], [1.25, 6.7, 40.54], [3.97, 6.7, 39.98], [-0.11, 8.06, 38.26], [2.61, 8.06, 37.58], [1.25, 9.42, 35.4], [1.24, 6.7, 35.36], [2.63, 5.32, 33.16], [2.59, 8.04, 32.63], [1.24, 6.69, 30.78], [1.24, 9.41, 30.39], [2.61, 2.62, 42.8], [-0.12, 2.61, 42.79], [1.25, 1.25, 40.54], [-1.48, 6.7, 39.98], [-0.11, 2.61, 38.26], [2.61, 2.61, 37.58], [1.25, 3.97, 35.4], [1.24, 1.25, 35.36], [-2.84, 5.35, 33.16], [2.61, 2.61, 32.51], [1.25, 1.25, 30.74], [1.24, 3.98, 30.32], [-0.11, 5.34, 42.8], [-2.85, 5.33, 42.79], [-1.48, 3.98, 40.54], [1.25, 3.98, 39.98], [-2.84, 5.34, 38.26], [-0.11, 5.34, 37.58], [-1.48, 6.7, 35.4], [-1.48, 3.97, 35.36], [-0.1, 2.61, 33.16], [-0.08, 5.37, 32.63], [-1.46, 3.99, 30.94], [-1.47, 6.69, 30.32]], "largest_force_eV_per_A": 0.023}, "notes_on_the_results": {"warnings": ["The slab of Cu₃TaS₄ carries a field, by which its levels are put 0.12 eV lower at the interface than in its middle. The values are less sure for that.", "Cu₃TaS₄'s bare levels, and so the dipole, are those of its partly filled plane, and may be far from a real surface's. So may the line-up, where the crystals hardly bond.", "The joined cell has rearranged, moving an atom of Cu in Cu₃TaS₄ by 1.3 Å, and another search could end elsewhere.", "Alone, the slab of Cu₃TaS₄ has rearranged, moving an atom of Cu by 3.9 Å. Its bare levels are that slab's, and the work is measured against it.", "The method joins the film to the table's slab again only where under 0.5 J/m² of work is left, so this joined cell is the search's own, and may not be the lowest. A lower one would have a higher work, and could have another line-up and dipole.", "The comparison with measurements had each search's own bare slabs and joined cell, so it doesn't test a work that is found this way."]}, "run_times": ["structure search with the learned potential PET-MAD and D3 (112 atoms): 183 s on 16 vCPUs (Intel Xeon).", "r²SCAN+rVV10 potentials and edges of a bulk crystal in our DFT code (8 atoms): 9 s on 16 vCPUs (AMD EPYC).", "HSE06 band edges of a bulk crystal in our DFT code (8 atoms): 15 s on 16 vCPUs (AMD EPYC).", "r²SCAN+rVV10 relaxation of a slab in our DFT code, 5 runs (48 to 112 atoms): 36 to 404 s each on 16 vCPUs (AMD EPYC, Intel Xeon).", "r²SCAN+rVV10 single point of a slab in our DFT code, 5 runs (48 to 112 atoms): 28 to 879 s each on 16 vCPUs (AMD EPYC, Intel Xeon).", "r²SCAN+rVV10 single point of the table's slab in our DFT code (64 atoms): 142 s on 16 vCPUs (Intel Xeon).", "HSE06 band edges of Cu₃TaS₄, at listed points and over the zone, in our DFT code (8 atoms): 20 s on 16 vCPUs (AMD EPYC)."]}